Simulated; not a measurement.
{"series": "The ideal strength of zinc-blende AlAs in shear on (1 1 1) along [1 1 -2], by pressure", "what_changes": "the hydrostatic pressure", "about": "These values are gathered from the members' own records, and the series may have further members that aren't given here. A pair of members is compared in the methods that have both. The methods disagree on it if two put it in opposite orders, each by more than any stated margin, and it's otherwise too close to tell if one is within that margin. Signs are counted likewise. A percentage is null where the mean size is within the margin. Agreement between methods doesn't show that they're right.", "quantities": [{"quantity": "the peak stress, in GPa", "methods_and_checks": [{"for": ["-2 GPa", "4 GPa", "8 GPa"], "about": "The ideal strength is the first peak of the true stress against the engineering strain, along a path that keeps the cell's periodicity and the symmetry that the load leaves. It is an upper bound for a crystal with no defects, and real ones usually fail far below it. Each functional followed its own path in VASP 6.6.1 (a patched build), but any value of HSE06's is an estimate from a single point. Values of this sort haven't been checked against measurements."}, {"for": ["0 GPa"], "about": "The ideal strength is the first peak of the true stress against the engineering strain, along a path that keeps the cell's periodicity and the symmetry that the load leaves. It is an upper bound for a crystal with no defects, and real ones usually fail far below it. Each functional followed its own path in VASP 6.6.1 (a patched build), but any value of HSE06's is an estimate from a single point. On the cases calculated so far, the main method missed its check against published measurements, most of them taken from abstracts or at second hand: a crystal's lowest limit in shear differed from the stress at an indenter's first pop-in by 38% (1.9 GPa) at the median of 22 crystals, and was the higher in 12, and the order was right in 83% of the pairs whose measurements differ by over 30%."}], "members": [{"member": "-2 GPa", "note": "HSE06's estimate is rough, since on its coarser k-mesh the same estimate of r²SCAN's own stress is 6% off. The peak is far out, so a distortion that the path forbids may well set in much earlier.", "r2SCAN": 7.3, "PBEsol": 5.19, "RPBE": 6.0, "HSE06": 7.09}, {"member": "0 GPa", "note": "The peak is far out, so a distortion that the path forbids may well set in much earlier.", "r2SCAN": 6.8, "PBEsol": 4.74, "RPBE": 5.59, "HSE06": 6.47}, {"member": "4 GPa", "r2SCAN": 5.85, "PBEsol": 3.97, "RPBE": 4.78, "HSE06": 5.6}, {"member": "8 GPa", "r2SCAN": 4.94, "PBEsol": 3.29, "RPBE": 4.04, "HSE06": 4.71}], "agreement": {"margin": 0.2, "all methods": {"on_each_member's_sign": {"agree": 4, "disagree": 0}, "on_each_pair's_order": {"agree": 6, "disagree": 0}}, "PBEsol against r2SCAN": {"on_each_member's_sign": {"agree": 4, "disagree": 0}, "on_each_pair's_order": {"agree": 6, "disagree": 0}, "mean_difference": -1.92, "mean_absolute_difference_as_percent_of_the_mean_size": 30.9, "mean_absolute_difference_in_changes_between_members_as_percent_of_their_mean_size": 19.4}, "RPBE against r2SCAN": {"on_each_member's_sign": {"agree": 4, "disagree": 0}, "on_each_pair's_order": {"agree": 6, "disagree": 0}, "mean_difference": -1.12, "mean_absolute_difference_as_percent_of_the_mean_size": 18.0, "mean_absolute_difference_in_changes_between_members_as_percent_of_their_mean_size": 16.7}, "HSE06 against r2SCAN": {"on_each_member's_sign": {"agree": 4, "disagree": 0}, "on_each_pair's_order": {"agree": 6, "disagree": 0}, "mean_difference": -0.255, "mean_absolute_difference_as_percent_of_the_mean_size": 4.1, "mean_absolute_difference_in_changes_between_members_as_percent_of_their_mean_size": 4.7}}}, {"quantity": "the strain at the peak, in per cent", "methods_and_checks": [{"for": ["-2 GPa", "4 GPa", "8 GPa"], "about": "The ideal strength is the first peak of the true stress against the engineering strain, along a path that keeps the cell's periodicity and the symmetry that the load leaves. It is an upper bound for a crystal with no defects, and real ones usually fail far below it. Each functional followed its own path in VASP 6.6.1 (a patched build), but any value of HSE06's is an estimate from a single point. Values of this sort haven't been checked against measurements."}, {"for": ["0 GPa"], "about": "The ideal strength is the first peak of the true stress against the engineering strain, along a path that keeps the cell's periodicity and the symmetry that the load leaves. It is an upper bound for a crystal with no defects, and real ones usually fail far below it. Each functional followed its own path in VASP 6.6.1 (a patched build), but any value of HSE06's is an estimate from a single point. On the cases calculated so far, the main method missed its check against published measurements, most of them taken from abstracts or at second hand: a crystal's lowest limit in shear differed from the stress at an indenter's first pop-in by 38% (1.9 GPa) at the median of 22 crystals, and was the higher in 12, and the order was right in 83% of the pairs whose measurements differ by over 30%."}], "members": [{"member": "-2 GPa", "note": "HSE06's estimate is rough, since on its coarser k-mesh the same estimate of r²SCAN's own stress is 6% off. The peak is far out, so a distortion that the path forbids may well set in much earlier.", "r2SCAN": 45.5, "PBEsol": 35.0, "RPBE": 38.5}, {"member": "0 GPa", "note": "The peak is far out, so a distortion that the path forbids may well set in much earlier.", "r2SCAN": 42.0, "PBEsol": 31.5, "RPBE": 35.0}, {"member": "4 GPa", "r2SCAN": 38.5, "PBEsol": 28.0, "RPBE": 31.5}, {"member": "8 GPa", "r2SCAN": 31.5, "PBEsol": 24.5, "RPBE": 28.0}], "agreement": {"margin": 2.0, "all methods": {"on_each_member's_sign": {"agree": 4, "disagree": 0}, "on_each_pair's_order": {"agree": 6, "disagree": 0}}, "PBEsol against r2SCAN": {"on_each_member's_sign": {"agree": 4, "disagree": 0}, "on_each_pair's_order": {"agree": 6, "disagree": 0}, "mean_difference": -9.62, "mean_absolute_difference_as_percent_of_the_mean_size": 24.4, "mean_absolute_difference_in_changes_between_members_as_percent_of_their_mean_size": 23.1}, "RPBE against r2SCAN": {"on_each_member's_sign": {"agree": 4, "disagree": 0}, "on_each_pair's_order": {"agree": 6, "disagree": 0}, "mean_difference": -6.12, "mean_absolute_difference_as_percent_of_the_mean_size": 15.6, "mean_absolute_difference_in_changes_between_members_as_percent_of_their_mean_size": 23.1}}}]}